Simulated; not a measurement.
{"material": "amorphous Mg₃₆Si₃₂Al₂₂Ti₁₀ oxide", "family": "silicate, aluminate and oxynitride glasses", "design": {"Al": 22, "Mg": 36, "Sr": 0, "La": 0, "Y": 0, "Sc": 0, "Ta": 0, "Ti": 10, "nitrogen": 0}, "nominal_atomic_percent": {"Mg": 14.23, "Si": 12.65, "Al": 8.7, "Ti": 3.95, "O": 60.47}, "method": "One small cell of this glass, which a learned potential quenched from the melt. r²SCAN in the DFT code relaxed the atoms without spin, in a cell whose volume the potential had set, and HSE06 was run on the result. A gap lies between a cell's highest filled and lowest empty levels at Γ, so tail and defect states count. The formation energy is from the elements' crystals and O₂ and N₂ molecules, with no correction. The quench is many orders of magnitude faster than any real melt's, and the glass has no hydrogen or pores, so a deposited film may be denser or lighter. This composition may crystallise or unmix when it is really melted.", "check_against_measurements": "None of these values has been checked against measurements.", "atoms_in_the_cell": {"Al": 6, "Mg": 12, "O": 47, "Si": 10, "Ti": 3}, "shows_crystalline_order": false, "formation_energy_ev_per_atom": -2.987, "r2scan_gap_ev": 3.555, "hse06_gap_ev": 4.966, "relaxation": {"converged": true, "steps": 8, "energy_change_ev": -0.121, "largest_force_left_ev_per_angstrom": 0.034}, "structure_from_the_learned_potential": {"cubic_cell_side_angstrom": 9.908, "positions_angstrom": {"Al": [[3.508, 0.805, 2.035], [1.35, 9.307, 8.752], [4.229, 8.628, 4.413], [3.079, 5.07, 8.729], [8.473, 7.711, 8.912], [8.921, 0.632, 0.444]], "Mg": [[6.151, 9.571, 1.871], [0.173, 2.828, 6.297], [5.802, 9.719, 8.832], [8.65, 7.118, 1.935], [3.367, 1.817, 8.719], [5.941, 2.249, 0.465], [5.974, 5.79, 0.709], [2.993, 5.743, 5.805], [3.634, 5.563, 2.988], [6.002, 7.473, 7.004], [1.464, 7.239, 3.772], [8.448, 4.927, 7.286]], "O": [[4.207, 1.24, 0.457], [1.043, 8.531, 7.12], [7.283, 3.625, 3.776], [1.809, 5.712, 2.381], [5.125, 2.562, 5.168], [2.113, 6.08, 7.675], [0.971, 9.56, 4.321], [6.705, 3.355, 7.099], [7.758, 6.789, 0.277], [7.185, 0.691, 0.122], [0.338, 8.027, 2.431], [3.379, 9.582, 5.598], [8.367, 8.492, 5.135], [7.121, 8.045, 2.801], [3.993, 6.172, 9.792], [5.222, 4.693, 2.346], [1.038, 6.442, 5.48], [1.851, 2.183, 5.381], [0.251, 4.277, 0.758], [6.668, 5.797, 7.653], [5.228, 8.38, 0.498], [9.368, 6.643, 7.778], [1.848, 0.321, 1.909], [6.974, 0.931, 6.022], [5.083, 1.472, 7.759], [6.04, 1.766, 2.361], [9.676, 0.932, 6.479], [0.134, 1.817, 9.745], [1.013, 3.317, 3.189], [2.019, 0.769, 7.868], [9.091, 4.304, 5.519], [5.782, 8.079, 5.145], [7.406, 8.674, 7.821], [9.575, 9.073, 9.425], [9.142, 0.452, 2.173], [4.448, 9.511, 2.942], [3.114, 4.356, 4.502], [9.179, 5.307, 2.941], [2.515, 8.401, 9.651], [5.925, 4.053, 9.538], [3.419, 7.074, 4.252], [9.829, 3.754, 8.026], [7.403, 6.123, 4.631], [4.271, 4.594, 7.487], [4.567, 8.189, 7.997], [2.275, 3.535, 9.18], [3.452, 2.279, 3.066]], "Si": [[4.004, 7.828, 9.486], [0.871, 6.913, 6.994], [7.169, 7.712, 4.36], [0.655, 4.619, 2.281], [0.614, 3.3, 9.4], [5.888, 2.044, 6.469], [0.589, 9.623, 2.704], [2.382, 2.988, 4.061], [5.828, 4.448, 7.967], [8.257, 4.781, 4.25]], "Ti": [[8.295, 9.736, 6.452], [1.771, 0.276, 5.961], [5.542, 3.111, 3.391]]}}, "structure_relaxed_by_dft": {"cubic_cell_side_angstrom": 9.908, "positions_angstrom": {"Al": [[3.493, 0.807, 2.026], [1.36, 9.312, 8.758], [4.242, 8.638, 4.408], [3.081, 5.078, 8.737], [8.482, 7.735, 8.909], [8.917, 0.639, 0.462]], "Mg": [[6.156, 9.559, 1.872], [0.149, 2.779, 6.312], [5.781, 9.722, 8.839], [8.672, 7.115, 1.926], [3.363, 1.824, 8.734], [5.938, 2.25, 0.448], [5.97, 5.782, 0.713], [2.969, 5.723, 5.8], [3.637, 5.568, 2.98], [6.006, 7.479, 7.014], [1.458, 7.224, 3.765], [8.478, 4.95, 7.272]], "O": [[4.222, 1.219, 0.453], [1.123, 8.518, 7.132], [7.269, 3.629, 3.804], [1.803, 5.716, 2.39], [5.072, 2.544, 5.16], [2.102, 6.056, 7.673], [1.027, 9.593, 4.313], [6.686, 3.359, 7.062], [7.772, 6.789, 0.267], [7.17, 0.668, 0.151], [0.336, 8.038, 2.449], [3.4, 9.612, 5.6], [8.394, 8.503, 5.07], [7.107, 7.985, 2.784], [3.995, 6.164, 9.806], [5.233, 4.706, 2.344], [1.034, 6.448, 5.477], [1.839, 2.181, 5.379], [0.241, 4.316, 0.754], [6.686, 5.794, 7.643], [5.23, 8.376, 0.495], [9.383, 6.664, 7.769], [1.835, 0.315, 1.895], [6.904, 0.909, 6.007], [5.076, 1.48, 7.775], [6.037, 1.803, 2.351], [9.628, 0.889, 6.517], [0.138, 1.839, 9.797], [1.021, 3.305, 3.17], [2.008, 0.789, 7.878], [9.104, 4.28, 5.525], [5.804, 8.081, 5.142], [7.41, 8.688, 7.812], [9.591, 9.081, 9.444], [9.125, 0.433, 2.186], [4.452, 9.516, 2.935], [3.098, 4.36, 4.485], [9.175, 5.301, 2.95], [2.52, 8.398, 9.662], [5.935, 4.053, 9.514], [3.425, 7.081, 4.268], [9.819, 3.746, 8.034], [7.443, 6.125, 4.679], [4.278, 4.629, 7.481], [4.567, 8.17, 8.005], [2.276, 3.545, 9.198], [3.453, 2.28, 3.055]], "Si": [[4.006, 7.818, 9.494], [0.884, 6.92, 6.988], [7.181, 7.698, 4.349], [0.657, 4.616, 2.29], [0.61, 3.315, 9.419], [5.842, 2.051, 6.46], [0.58, 9.63, 2.709], [2.388, 2.98, 4.054], [5.838, 4.453, 7.948], [8.262, 4.769, 4.26]], "Ti": [[8.247, 9.736, 6.389], [1.795, 0.272, 5.958], [5.54, 3.113, 3.385]]}}, "run_times": ["a learned potential's quench at 7 K/ps in LAMMPS, 4 melts to a run, 4 runs (400 to 402 atoms): 3,208 to 3,934 s each on 4 vCPUs (AMD EPYC, Intel Xeon).", "a learned potential's quench of 6 small cells in LAMMPS (81 atoms): 239 s on 4 vCPUs (AMD EPYC).", "r²SCAN relaxation, 6 runs (76 to 83 atoms): 26 to 110 s each on 16 vCPUs (AMD EPYC, Intel Xeon).", "r²SCAN single point, 6 runs (76 to 83 atoms): 6 to 19 s each on 16 vCPUs (AMD EPYC, Intel Xeon).", "HSE06 single point, 6 runs (76 to 83 atoms): 11 to 55 s each on 16 vCPUs (AMD EPYC, Intel Xeon)."]}